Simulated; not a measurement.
{"material": "Pnma Ni₂Si(101) on P-3m1 CaMg₂N₂(10-11)", "family": "metals on semiconductors and insulators", "design": {"substrate": "CaMg2N2", "film": "Ni2Si", "fit": 1}, "method": "One abrupt interface between two stoichiometric slabs in vacuum, at 0 K, with the film strained to the substrate. Indices are on the axes of each space group's standard setting. Each crystal was relaxed beforehand in r²SCAN+rVV10 in VASP. The learned potential PET-MAD ranked its faces and endings, and with D3 chose the arrangement, and but for magnetic metals and some other magnets set the film's thinning and inner displacements and each slab's far face, which DFT holds as they are. r²SCAN+rVV10 in our DFT code (PAW, 480 eV, dipole correction) relaxed up to 6 Å on each side of the interface, and the same atoms of each slab alone, for up to three pairs of endings. The values are those of the pair with the highest work of separation less the cost of its two cuts, which is the potential's less what the bare slabs gain in DFT. Band edges are those of the unstrained bulk crystals in HSE06, plus any spin–orbit shift from r²SCAN in VASP, lined up by the atoms' potentials in each slab's middle, and followed to the interface along any field there.", "check_against_measurements": {"summary": "The barriers were compared with published measurements on 249 pairs, whatever face was measured and with a pair's two barriers related by its measured gap, and were 0.45 eV off for electrons and 0.53 for holes (root mean square), with the largest misses on wide gaps. Their differences between two substrates under one metal beat predicting none, though for electrons only narrowly without the gaps of over 5 eV, but those between two metals on one substrate didn't: they were 0.44 eV off against 0.38, though 70% of those measured at 0.2 eV or more had the right sign. The works were compared with those of 62 pairs, mostly from liquid drops on ceramics or glass and then raised by 28% (the median by which the solid metals' calculated surface energies exceed their liquids' measured surface tensions), and were 0.76 J/m² too high on average, most of all on nitrides, SiC and diamond, and their differences were worse than predicting none (1.04 against 0.54 J/m²). The dipole is unchecked. Where two metals' barriers were calculated to differ by 0.65 eV or more, the measured difference was typically a third of that, so a ranking of metals is the calculation's, and may not hold in real contacts. The 25 electron barriers that were calculated at 0.6 eV or less, with 1.5 eV or more for holes, were 0.5 eV too low on average. About a fifth of the library was added after this comparison: most of its magnets, ordered alloys and semimetals, every crystal of over 24 atoms, and those with Pr, Nd or a noble gas. Eleven electron barriers with those metals, seven of them Cr's, were then 0.77 eV off, or 0.43 without Cr on BN, which was 2.2 eV too low. Three more were stopped unfinished.", "properties": {"electron barrier": {"bar": "missed, with an error in a change of substrate of 0.63 eV, against a bar of 0.40 and 1.31 for predicting no change", "least_change_taken_as_resolved": "0.65 eV"}, "hole barrier": {"bar": "missed, with an error in a change of substrate of 0.80 eV, against a bar of 0.40 and 1.71 for predicting no change", "least_change_taken_as_resolved": "0.8 eV"}}, "failed": {"a barrier's change between two metals on one substrate": "an error of 0.44 eV, against a bar of 0.40 and 0.38 for predicting no change", "work of separation": "an error in a change of 1.04 J/m², against a bar of 0.45 and 0.54 for predicting no change"}}, "known_limit": "Against measurements of liquid metals on crystals with a gap, this method's works of separation did worse than predicting no change. They are those of ideal, clean faces, and can be many times the measured ones, above all on diamond, SiC and nitrides.", "warnings": ["Nothing tests how far the two crystals would react in time, or whether this interface could be grown. Other faces, endings or oxygen contents can give very different values."], "substrate": {"formula": "CaMg2N2", "space_group": "P-3m1", "lattice_lengths_A": [3.523, 3.523, 6.041], "face": "(10-11)", "cells_in_the_ending": 1, "outer_planes_before_relaxing": "Mg, CaN at 0.7 Å, N at 1.0 Å, Mg at 1.7 Å", "on_the_relaxed_bare_face": "each element's outermost atom lies at a depth of 0.0 Å for Mg, 0.5 Å for N and 0.6 Å for Ca", "hse06_gap_eV": 3.31, "r2scan_rvv10_gap_without_spin_orbit_coupling_eV": 2.78, "spin_orbit_coupling_included": false, "bare_ionisation_energy_eV": 3.79, "bare_electron_affinity_eV": 0.49}, "film": {"formula": "Ni2Si", "space_group": "Pnma", "lattice_lengths_A": [4.913, 3.698, 6.996], "face": "(101)", "cells_in_the_ending": 1, "outer_planes_before_relaxing": "NiSi, Ni₂Si at 0.7 Å, Ni at 1.2 Å, NiSi at 2.2 Å", "on_the_relaxed_bare_face": "each element's outermost atom lies at a depth of 0.0 Å for Si and 0.2 Å for Ni", "note": "The lattice lengths are the unstrained crystal's, and the bare levels the strained film's.", "bare_work_function_eV": 5.01}, "fit": "3 cells of Ni₂Si(101) on 4 of CaMg₂N₂(10-11), with [10-1] along [01-1-1], in 95.4 Å² and 248 atoms; the film is strained by +0.7% and −0.1% in the plane and −0.2% along its normal", "values": {"electron_barrier_eV": 1.84, "hole_barrier_eV": 1.47, "work_of_separation_J_per_m2": 1.78, "shortest_distance_across_A": 1.78, "interface_dipole_eV": 2.69}, "standard_errors": {}, "definitions": {"electron_barrier_eV": "The substrate's conduction edge less the Fermi level.", "hole_barrier_eV": "The Fermi level less the substrate's valence edge.", "work_of_separation_J_per_m2": "The energy to part the interface into two relaxed slabs, with the film still strained.", "shortest_distance_across_A": "The shortest distance between an atom of the substrate and one of the film.", "interface_dipole_eV": "How far joining raises the film's levels against the substrate's, from where a common vacuum level puts them."}, "search": ["the learned potential PET-MAD, with D3's dispersion, relaxed 48 placings of 3 pairs of endings, and has a work of separation of 2.10 J/m² for this one", "CaMg₂N₂ ends, before relaxing and in one cell of its face, in Mg, CaN at 0.7 Å, N at 1.0 Å, Mg at 1.7 Å", "Ni₂Si ends, before relaxing and in one cell of its face, in NiSi, Ni₂Si at 0.7 Å, Ni at 1.2 Å, NiSi at 2.2 Å"], "other_endings": ["in the same DFT with Ni₂Si ending in NiSi, Ni₂ at 0.5 Å, NiSi at 1.0 Å, NiSi at 2.1 Å, which ranks 0.16 J/m² behind: electron barrier 2.20 eV, hole barrier 1.11 eV, dipole +2.29 eV and work of separation 1.63 J/m², with a bare work function of 4.97 eV for Ni₂Si and Si–N nearest across (its joined cell's furthest atom, of Si, moved 1.20 Å)", "in the same DFT with Ni₂Si ending in Ni₂Si, NiSi at 0.8 Å, NiSi at 1.8 Å, Ni₂Si at 2.4 Å, which ranks 0.49 J/m² behind: electron barrier 2.10 eV, hole barrier 1.21 eV, dipole +2.16 eV and work of separation 1.50 J/m², with a bare work function of 4.74 eV for Ni₂Si and Si–N nearest across (its joined cell's furthest atom, of Si, moved 1.60 Å; less sure, for a rearranged joined cell)"], "bonding": "shortest distance across 1.78 Å (Si–N, the film's atom first); contacts within 1.17 times their covalent radii and 0.7 Å of both atoms' shortest: Si–N 2.1 per nm² at 1.78 Å, Ni–N 2.1 per nm² at 2.02–2.05 Å, Ni–Mg 9.4 per nm² at 2.51–2.88 Å, Si–Mg 2.1 per nm² at 2.71–2.72 Å, Ni–Ca 6.3 per nm² at 2.80–3.49 Å, Si–Ca 3.1 per nm² at 2.94–3.16 Å", "structure": {"cell_A": [[-5.285, 6.768, 0.0], [-8.808, -6.768, 0.0], [0.0, 0.0, 44.8]], "symbols": "Mg N Ca N Mg Mg N Ca N Mg Mg N Ca N Mg Mg N Ca N Mg Mg N Ca N Mg Mg N Ca N Mg Mg N Ca N Mg Mg N Ca N Mg Mg N Ca N Mg Mg N Ca N Mg Mg N Ca N Mg Mg N Ca N Mg Mg N Ca N Mg Mg N Ca N Mg Mg N Ca N Mg Mg N Ca N Mg Mg N Ca N Mg Mg N Ca N Mg Mg N Ca N Mg Mg N Ca N Mg Mg N Ca N Mg Mg N Ca N Mg Mg N Ca N Mg Mg N Ca N Mg Mg N Ca N Mg Mg N Ca N Mg Mg N Ca N Mg Mg N Ca N Mg Si Ni Ni Ni Si Ni Ni Si Ni Ni Ni Si Si Ni Ni Ni Si Ni Ni Si Ni Ni Ni Si Si Ni Ni Ni Si Ni Ni Si Ni Ni Ni Si Si Ni Ni Ni Si Ni Ni Si Ni Ni Ni Si Si Ni Ni Ni Si Ni Ni Si Ni Ni Ni Si Si Ni Ni Ni Si Ni Ni Si Ni Ni Ni Si Si Ni Ni Ni Si Ni Ni Si Ni Ni Ni Si Si Ni Ni Ni Si Ni Ni Si Ni Ni Ni Si Si Ni Ni Ni Si Ni Ni Si Ni Ni Ni Si", "substrate_atoms": 140, "positions_from_the_learned_potential_A": [[-10.57, 2.34, 7.24], [-8.81, 3.3, 7.77], [-5.28, -1.42, 7.88], [-10.57, 0.38, 8.21], [-8.81, 1.32, 8.87], [-8.81, 3.8, 9.82], [-5.28, -2.02, 10.49], [-3.52, -0.13, 10.69], [-8.81, 1.79, 10.9], [-5.29, -4.02, 11.52], [-5.28, -1.59, 12.57], [-3.52, -0.64, 13.22], [-8.81, 1.27, 13.4], [-5.28, -3.6, 13.58], [-3.52, -2.64, 14.24], [-3.52, -0.22, 15.29], [-8.81, 0.74, 15.95], [-10.57, 2.64, 16.13], [-3.52, -2.22, 16.31], [-5.28, -1.27, 16.96], [-8.81, 1.16, 18.01], [-10.57, 2.12, 18.67], [-8.81, 4.02, 18.85], [-5.28, -0.85, 19.03], [-10.57, 0.11, 19.69], [-10.58, 2.53, 20.73], [-8.79, 3.43, 21.3], [-5.28, -1.31, 21.54], [-10.59, 0.52, 21.78], [-8.77, 1.43, 22.39], [-8.86, 3.87, 23.26], [-5.29, -1.89, 23.88], [-10.48, 0.09, 24.32], [-8.86, 2.0, 24.45], [-5.34, -3.63, 25.09], [-7.05, 2.34, 7.24], [-5.29, 3.3, 7.77], [-7.04, 5.35, 7.88], [-7.05, 0.38, 8.21], [-5.29, 1.32, 8.87], [-5.28, 3.8, 9.82], [-7.05, 4.75, 10.49], [-5.29, 6.64, 10.69], [-5.28, 1.79, 10.9], [-7.05, 2.75, 11.52], [-7.05, 5.18, 12.57], [-5.28, 6.13, 13.22], [-5.28, 1.27, 13.4], [-7.05, 3.17, 13.58], [-5.28, 4.12, 14.24], [-5.28, 6.55, 15.29], [-5.28, 0.74, 15.95], [-7.05, 2.64, 16.13], [-5.28, 4.54, 16.31], [-1.76, -1.27, 16.96], [-5.28, 1.16, 18.01], [-7.05, 2.12, 18.67], [-5.28, 4.02, 18.85], [-1.76, -0.85, 19.03], [-7.05, 0.11, 19.69], [-7.0, 2.53, 20.75], [-5.24, 3.49, 21.46], [-7.04, 5.42, 21.58], [-7.01, 0.54, 21.75], [-5.27, 1.44, 22.49], [-5.3, 3.97, 23.51], [-7.1, 4.85, 23.94], [-7.04, -0.17, 24.43], [-5.38, 1.99, 24.57], [-7.23, 3.14, 25.12], [-3.53, 2.34, 7.24], [-10.57, -3.47, 7.77], [-12.33, -1.42, 7.88], [-3.53, 0.38, 8.21], [-1.77, 1.32, 8.87], [-10.57, -2.97, 9.82], [-12.33, -2.02, 10.49], [-10.57, -0.13, 10.69], [-1.76, 1.79, 10.9], [-3.52, 2.75, 11.52], [-12.33, -1.59, 12.57], [-10.57, -0.64, 13.22], [-1.76, 1.27, 13.4], [-3.52, 3.17, 13.58], [-10.57, -2.64, 14.24], [-10.57, -0.22, 15.29], [-1.76, 0.74, 15.95], [-3.52, 2.64, 16.13], [-10.57, -2.22, 16.31], [-12.33, -1.27, 16.96], [-1.76, 1.16, 18.01], [-3.52, 2.12, 18.67], [-10.57, -2.75, 18.85], [-12.33, -0.85, 19.03], [-3.52, 0.11, 19.69], [-3.53, 2.52, 20.76], [-10.6, -3.27, 21.39], [-12.34, -1.35, 21.53], [-3.53, 0.55, 21.75], [-1.79, 1.44, 22.47], [-10.5, -2.81, 23.4], [-12.27, -2.01, 24.28], [-3.51, -0.49, 24.68], [-10.37, -4.73, 24.49], [-3.38, 2.59, 25.02], [-8.81, -4.42, 7.24], [-7.05, -3.47, 7.77], [-8.8, -1.42, 7.88], [-8.81, -6.39, 8.21], [-12.33, 1.32, 8.87], [-7.05, -2.97, 9.82], [-8.81, -2.02, 10.49], [-7.05, -0.13, 10.69], [-7.05, -4.98, 10.9], [-8.81, -4.02, 11.52], [-8.81, -1.59, 12.57], [-7.05, -0.64, 13.22], [-12.33, 1.27, 13.4], [-8.81, -3.6, 13.58], [-7.05, -2.64, 14.24], [-7.05, -0.22, 15.29], [-12.33, 0.74, 15.95], [-8.81, -4.13, 16.13], [-7.05, -2.22, 16.31], [-8.81, -1.27, 16.96], [-12.33, 1.16, 18.01], [-8.81, -4.65, 18.67], [-7.05, -2.75, 18.85], [-8.81, -0.85, 19.03], [-8.81, -6.66, 19.69], [-8.84, -4.24, 20.74], [-7.07, -3.31, 21.33], [-8.81, -1.35, 21.52], [-8.81, -6.26, 21.78], [-7.08, -5.28, 22.43], [-7.06, -2.81, 23.31], [-8.79, -1.76, 23.89], [-8.91, -6.61, 24.48], [-7.1, -4.68, 24.49], [-8.78, -3.41, 25.2], [-5.76, -1.18, 37.56], [-6.22, -3.59, 37.28], [-7.17, 0.63, 36.97], [-9.89, 1.1, 36.99], [-9.2, 3.23, 36.93], [-7.62, -1.82, 36.43], [-5.09, -2.04, 35.54], [-8.87, -0.21, 35.49], [-8.23, 1.97, 35.17], [-10.85, 2.31, 35.06], [-6.59, -0.13, 34.69], [-6.98, -2.63, 34.38], [-9.31, 3.35, 33.7], [-9.69, 0.85, 33.42], [-5.44, -1.59, 33.02], [-8.11, -1.19, 32.98], [-7.47, 1.0, 32.82], [-5.89, -4.04, 32.52], [-8.69, 2.53, 31.66], [-7.15, -2.48, 31.3], [-6.48, -0.3, 31.15], [-9.12, 0.1, 31.07], [-4.87, -2.4, 30.78], [-10.54, 1.93, 30.42], [-7.44, 1.1, 29.62], [-8.07, -1.42, 29.31], [-8.82, 2.95, 29.12], [-6.49, -3.37, 29.13], [-5.76, -1.19, 28.85], [-9.4, 0.62, 28.69], [-6.85, 0.27, 27.48], [-10.64, 2.15, 27.6], [-4.69, -2.5, 27.38], [-7.21, -2.26, 27.11], [-8.86, 1.53, 26.4], [-8.83, -0.72, 26.89], [-8.7, -3.44, 37.56], [-9.16, -5.84, 37.28], [-10.11, -1.63, 36.97], [-12.83, -1.16, 36.99], [-12.14, 0.98, 36.93], [-10.55, -4.07, 36.43], [-8.03, -4.29, 35.54], [-11.81, -2.47, 35.49], [-11.16, -0.28, 35.17], [-13.78, 0.06, 35.06], [-9.53, -2.38, 34.69], [-9.92, -4.88, 34.38], [-12.24, 1.09, 33.7], [-12.63, -1.41, 33.42], [-8.38, -3.85, 33.02], [-11.05, -3.45, 32.98], [-10.41, -1.25, 32.82], [-8.83, -6.29, 32.52], [-11.61, 0.3, 31.63], [-10.04, -4.71, 31.33], [-9.44, -2.5, 31.16], [-12.04, -2.14, 31.07], [-7.84, -4.62, 30.76], [-13.47, -0.33, 30.43], [-10.46, -1.2, 29.53], [-10.83, -3.63, 29.4], [-12.08, 0.85, 28.98], [-9.36, -5.65, 29.06], [-8.58, -3.74, 28.18], [-12.43, -1.67, 28.6], [-10.27, -2.41, 27.33], [-13.6, -0.07, 27.37], [-7.28, -4.96, 26.5], [-10.14, -4.87, 26.76], [-11.08, -0.15, 27.05], [-12.18, -1.84, 26.04], [-2.83, 1.07, 37.56], [-3.29, -1.33, 37.28], [-4.23, 2.88, 36.97], [-6.96, 3.35, 36.99], [-6.27, 5.49, 36.93], [-4.68, 0.44, 36.43], [-2.16, 0.22, 35.54], [-5.94, 2.05, 35.49], [-5.29, 4.23, 35.17], [-7.91, 4.57, 35.06], [-3.66, 2.13, 34.69], [-4.04, -0.37, 34.38], [-6.37, 5.61, 33.7], [-6.76, 3.1, 33.42], [-2.51, 0.66, 33.02], [-5.17, 1.06, 32.98], [-4.54, 3.26, 32.82], [-2.95, -1.78, 32.52], [-5.71, 4.81, 31.68], [-4.17, -0.22, 31.34], [-3.52, 2.0, 31.15], [-6.18, 2.4, 31.07], [-1.9, -0.1, 30.78], [-7.6, 4.18, 30.55], [-4.61, 3.32, 29.61], [-5.04, 0.94, 29.47], [-6.07, 5.08, 29.19], [-3.44, -1.15, 29.18], [-2.8, 1.06, 28.75], [-6.41, 2.65, 28.15], [-3.75, 2.76, 27.51], [-7.76, 4.34, 27.51], [-1.76, -0.37, 27.36], [-4.3, 0.06, 27.3], [-5.42, 4.52, 26.91], [-5.39, 1.68, 26.32]], "relaxed_positions_A": [[-10.57, 2.34, 7.24], [-8.81, 3.3, 7.77], [-5.28, -1.42, 7.88], [-10.57, 0.38, 8.21], [-8.81, 1.32, 8.87], [-8.81, 3.8, 9.82], [-5.28, -2.02, 10.49], [-3.52, -0.13, 10.69], [-8.81, 1.79, 10.9], [-5.29, -4.02, 11.52], [-5.28, -1.59, 12.57], [-3.52, -0.64, 13.22], [-8.81, 1.27, 13.4], [-5.28, -3.6, 13.58], [-3.52, -2.64, 14.24], [-3.52, -0.22, 15.29], [-8.81, 0.74, 15.95], [-10.57, 2.64, 16.13], [-3.52, -2.22, 16.31], [-5.28, -1.27, 16.96], [-8.81, 1.16, 18.01], [-10.57, 2.12, 18.67], [-8.81, 4.02, 18.85], [-5.28, -0.85, 19.03], [-10.57, 0.11, 19.69], [-10.58, 2.53, 20.73], [-8.8, 3.45, 21.29], [-5.28, -1.31, 21.54], [-10.59, 0.52, 21.78], [-8.78, 1.43, 22.39], [-8.87, 3.88, 23.26], [-5.29, -1.87, 23.88], [-10.49, 0.11, 24.35], [-8.86, 2.01, 24.45], [-5.34, -3.61, 25.1], [-7.05, 2.34, 7.24], [-5.29, 3.3, 7.77], [-7.04, 5.35, 7.88], [-7.05, 0.38, 8.21], [-5.29, 1.32, 8.87], [-5.28, 3.8, 9.82], [-7.05, 4.75, 10.49], [-5.29, 6.64, 10.69], [-5.28, 1.79, 10.9], [-7.05, 2.75, 11.52], [-7.05, 5.18, 12.57], [-5.28, 6.13, 13.22], [-5.28, 1.27, 13.4], [-7.05, 3.17, 13.58], [-5.28, 4.12, 14.24], [-5.28, 6.55, 15.29], [-5.28, 0.74, 15.95], [-7.05, 2.64, 16.13], [-5.28, 4.54, 16.31], [-1.76, -1.27, 16.96], [-5.28, 1.16, 18.01], [-7.05, 2.12, 18.67], [-5.28, 4.02, 18.85], [-1.76, -0.85, 19.03], [-7.05, 0.11, 19.69], [-7.01, 2.53, 20.75], [-5.24, 3.5, 21.47], [-7.04, 5.42, 21.58], [-7.01, 0.54, 21.75], [-5.27, 1.44, 22.49], [-5.31, 3.97, 23.51], [-7.11, 4.87, 23.93], [-7.04, -0.16, 24.44], [-5.4, 1.99, 24.59], [-7.25, 3.17, 25.12], [-3.53, 2.34, 7.24], [-10.57, -3.47, 7.77], [-12.33, -1.42, 7.88], [-3.53, 0.38, 8.21], [-1.77, 1.32, 8.87], [-10.57, -2.97, 9.82], [-12.33, -2.02, 10.49], [-10.57, -0.13, 10.69], [-1.76, 1.79, 10.9], [-3.52, 2.75, 11.52], [-12.33, -1.59, 12.57], [-10.57, -0.64, 13.22], [-1.76, 1.27, 13.4], [-3.52, 3.17, 13.58], [-10.57, -2.64, 14.24], [-10.57, -0.22, 15.29], [-1.76, 0.74, 15.95], [-3.52, 2.64, 16.13], [-10.57, -2.22, 16.31], [-12.33, -1.27, 16.96], [-1.76, 1.16, 18.01], [-3.52, 2.12, 18.67], [-10.57, -2.75, 18.85], [-12.33, -0.85, 19.03], [-3.52, 0.11, 19.69], [-3.53, 2.52, 20.76], [-10.59, -3.26, 21.39], [-12.34, -1.36, 21.54], [-3.53, 0.55, 21.75], [-1.79, 1.45, 22.47], [-10.49, -2.81, 23.41], [-12.27, -2.02, 24.31], [-3.53, -0.47, 24.68], [-10.37, -4.73, 24.5], [-3.38, 2.6, 25.03], [-8.81, -4.42, 7.24], [-7.05, -3.47, 7.77], [-8.8, -1.42, 7.88], [-8.81, -6.39, 8.21], [-12.33, 1.32, 8.87], [-7.05, -2.97, 9.82], [-8.81, -2.02, 10.49], [-7.05, -0.13, 10.69], [-7.05, -4.98, 10.9], [-8.81, -4.02, 11.52], [-8.81, -1.59, 12.57], [-7.05, -0.64, 13.22], [-12.33, 1.27, 13.4], [-8.81, -3.6, 13.58], [-7.05, -2.64, 14.24], [-7.05, -0.22, 15.29], [-12.33, 0.74, 15.95], [-8.81, -4.13, 16.13], [-7.05, -2.22, 16.31], [-8.81, -1.27, 16.96], [-12.33, 1.16, 18.01], [-8.81, -4.65, 18.67], [-7.05, -2.75, 18.85], [-8.81, -0.85, 19.03], [-8.81, -6.66, 19.69], [-8.84, -4.24, 20.74], [-7.07, -3.3, 21.33], [-8.81, -1.35, 21.53], [-8.81, -6.26, 21.78], [-7.08, -5.28, 22.43], [-7.06, -2.81, 23.31], [-8.79, -1.75, 23.9], [-8.91, -6.62, 24.48], [-7.09, -4.69, 24.5], [-8.76, -3.43, 25.21], [-5.77, -1.17, 37.63], [-6.23, -3.58, 37.35], [-7.18, 0.64, 37.03], [-9.9, 1.11, 37.06], [-9.21, 3.24, 37.0], [-7.62, -1.81, 36.5], [-5.1, -2.03, 35.6], [-8.88, -0.2, 35.56], [-8.23, 1.98, 35.24], [-10.85, 2.32, 35.13], [-6.6, -0.12, 34.76], [-6.99, -2.62, 34.45], [-9.32, 3.36, 33.77], [-9.7, 0.86, 33.49], [-5.45, -1.58, 33.09], [-8.12, -1.18, 33.05], [-7.48, 1.01, 32.88], [-5.9, -4.03, 32.59], [-8.7, 2.54, 31.74], [-7.15, -2.48, 31.38], [-6.49, -0.28, 31.23], [-9.15, 0.12, 31.12], [-4.88, -2.35, 30.8], [-10.55, 1.93, 30.49], [-7.41, 1.04, 29.65], [-8.0, -1.42, 29.43], [-8.79, 2.91, 29.18], [-6.43, -3.39, 29.16], [-5.73, -1.22, 28.78], [-9.38, 0.59, 28.72], [-6.88, 0.28, 27.52], [-10.65, 2.11, 27.62], [-4.65, -2.56, 27.37], [-7.24, -2.28, 27.18], [-8.86, 1.55, 26.41], [-8.83, -0.74, 26.9], [-8.71, -3.43, 37.63], [-9.17, -5.83, 37.35], [-10.11, -1.62, 37.03], [-12.84, -1.15, 37.06], [-12.15, 0.99, 37.0], [-10.56, -4.06, 36.5], [-8.04, -4.28, 35.6], [-11.82, -2.46, 35.56], [-11.17, -0.27, 35.24], [-13.79, 0.07, 35.13], [-9.54, -2.37, 34.76], [-9.92, -4.87, 34.45], [-12.25, 1.1, 33.77], [-12.64, -1.4, 33.49], [-8.39, -3.84, 33.09], [-11.05, -3.44, 33.05], [-10.42, -1.24, 32.88], [-8.83, -6.28, 32.59], [-11.64, 0.33, 31.7], [-10.05, -4.71, 31.41], [-9.45, -2.48, 31.22], [-12.04, -2.12, 31.12], [-7.89, -4.58, 30.74], [-13.48, -0.33, 30.49], [-10.42, -1.25, 29.53], [-10.82, -3.68, 29.46], [-12.04, 0.79, 29.05], [-9.34, -5.74, 29.04], [-8.57, -3.79, 28.25], [-12.42, -1.7, 28.63], [-10.25, -2.43, 27.38], [-13.59, -0.12, 27.34], [-7.3, -4.99, 26.52], [-10.13, -4.91, 26.77], [-11.07, -0.17, 27.07], [-12.2, -1.83, 26.07], [-2.84, 1.08, 37.63], [-3.29, -1.32, 37.35], [-4.24, 2.89, 37.03], [-6.97, 3.36, 37.06], [-6.28, 5.5, 37.0], [-4.69, 0.45, 36.5], [-2.17, 0.23, 35.6], [-5.94, 2.06, 35.56], [-5.3, 4.24, 35.24], [-7.92, 4.58, 35.13], [-3.67, 2.14, 34.76], [-4.05, -0.36, 34.45], [-6.38, 5.62, 33.77], [-6.77, 3.11, 33.49], [-2.51, 0.67, 33.09], [-5.18, 1.07, 33.05], [-4.54, 3.27, 32.88], [-2.96, -1.77, 32.59], [-5.73, 4.83, 31.75], [-4.17, -0.21, 31.43], [-3.54, 2.02, 31.24], [-6.21, 2.42, 31.08], [-1.93, -0.07, 30.8], [-7.63, 4.22, 30.62], [-4.56, 3.27, 29.63], [-4.99, 0.87, 29.56], [-6.06, 5.04, 29.25], [-3.42, -1.18, 29.17], [-2.76, 1.02, 28.67], [-6.37, 2.61, 28.25], [-3.72, 2.76, 27.52], [-7.72, 4.26, 27.56], [-1.76, -0.45, 27.32], [-4.33, 0.08, 27.31], [-5.43, 4.44, 26.95], [-5.41, 1.71, 26.35]], "largest_force_eV_per_A": 0.016}, "run_times": ["structure search with the learned potential PET-MAD and D3 (248 atoms): 493 s on 16 vCPUs (Intel Xeon).", "r²SCAN+rVV10 potentials and edges of a bulk crystal in our DFT code (5 atoms): 5 s on 16 vCPUs (AMD EPYC).", "HSE06 band edges of a bulk crystal in our DFT code (5 atoms): 5 s on 16 vCPUs (AMD EPYC).", "r²SCAN+rVV10 relaxation of a slab in our DFT code, 7 runs (108 to 248 atoms): 99 to 1,057 s each on 16 vCPUs (AMD EPYC, Intel Xeon).", "r²SCAN+rVV10 single point of a slab in our DFT code, 3 runs (248 atoms): 407 to 555 s each on 60 vCPUs (AMD EPYC, Intel Xeon).", "r²SCAN+rVV10 single point of a slab in our DFT code, 4 runs (108 to 140 atoms): 80 to 210 s each on 16 vCPUs (AMD EPYC)."]}